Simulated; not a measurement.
{"series": "Core-level shifts of the host's atoms around a guest on a site of O next to La on a site of Zr in Hf₀.₅Zr₀.₅O₂ in hafnia's polar orthorhombic form, with Hf and Zr in alternate (001) planes", "what_changes": "the guest and the charge, and with them at times the shape or the kind of site", "about": "These values are gathered from the members' own records, and the series may have further members that aren't given here. A pair of members is compared in the methods that have both. The methods disagree on it if two put it in opposite orders, each by more than any stated margin, and it's otherwise too close to tell if one is within that margin. Signs are counted likewise. A percentage is null where the mean size is within the margin. Agreement between methods doesn't show that they're right.", "quantities": [{"quantity": "the Hf 4f shift of the defect's own Hf, or else of the one whose bonds it changes most, or if our count of bonds finds none, of the one within 5.5 Å that has the largest initial-state shift, against its own site in the perfect crystal (or, if it's on none, the mean of the sites), in eV", "methods_and_checks": ["Each is a ΔSCF shift in VASP, with a whole core hole, on r²SCAN's structure in a cell of 144 sites, and is positive for a higher binding energy. A small v is a vacancy. This method missed its lab check: r²SCAN's shifts of hosts' atoms were a mean 56% off those measured for the same bonds at surfaces, at interfaces and in films, mostly too large at charged defects and too small at neutral ones, and its shifts of guests were 89% off. That of Si–H in silicon had the wrong sign, and no metal's line was checked. In our tests on a few gas molecules, this PAW file for Hf, with its frozen core, made Hf 4f shifts from the HfO₂ molecule's line about 0.3 eV (19%) larger than all-electron ΔSCF's in PySCF."], "members": [{"member": "C_O–La_Zr(+1)", "note": "The Hf is on or near a site of its own, 2.4 Å from the nearest part of the defect, and has 6 O at 2.04 to 2.18 Å and 1 C at 2.38 Å. The site of O that holds C is of kind 2 of 4, which has 2 Hf at 2.13 to 2.25 Å and 2 Zr at 2.13 to 2.26 Å in the perfect crystal. Another Hf's initial-state shift in r²SCAN is the other way, +0.56 eV against this one's -0.16.", "r²SCAN": -0.35, "HSE06": -0.33, "PBEsol": -0.33}, {"member": "F_O–La_Zr(0)", "note": "The Hf is on or near a site of its own, 2.1 Å from the nearest part of the defect, and has 6 O at 2.04 to 2.29 Å and 1 F at 2.11 Å. The site of O that holds F is of kind 4 of 4, which has 2 Zr at 2.04 to 2.16 Å and 1 Hf at 2.13 Å in the perfect crystal.", "r²SCAN": 0.15, "HSE06": 0.16, "PBEsol": 0.13}], "agreement": {"margin": 0.1, "all methods": {"on_each_member's_sign": {"agree": 2, "disagree": 0}, "on_each_pair's_order": {"agree": 1, "disagree": 0}}, "HSE06 against r²SCAN": {"on_each_member's_sign": {"agree": 2, "disagree": 0}, "on_each_pair's_order": {"agree": 1, "disagree": 0}, "mean_difference": 0.015, "mean_absolute_difference_as_percent_of_the_mean_size": 6.0, "mean_absolute_difference_in_changes_between_members_as_percent_of_their_mean_size": 2.0}, "PBEsol against r²SCAN": {"on_each_member's_sign": {"agree": 2, "disagree": 0}, "on_each_pair's_order": {"agree": 1, "disagree": 0}, "mean_difference": 0.0, "mean_absolute_difference_as_percent_of_the_mean_size": 8.0, "mean_absolute_difference_in_changes_between_members_as_percent_of_their_mean_size": 8.0}}}, {"quantity": "the O 1s shift of any O that is bonded to H, or else of the defect's own O, or else of the one whose bonds it changes most, or if our count of bonds finds none, of the one within 5.5 Å that has the largest initial-state shift, against its own site in the perfect crystal (or, if it's on none, the mean of the sites), in eV", "methods_and_checks": ["Each is a ΔSCF shift in VASP, with a whole core hole, on r²SCAN's structure in a cell of 144 sites, and is positive for a higher binding energy. A small v is a vacancy. This method missed its lab check: r²SCAN's shifts of hosts' atoms were a mean 56% off those measured for the same bonds at surfaces, at interfaces and in films, mostly too large at charged defects and too small at neutral ones, and its shifts of guests were 89% off. That of Si–H in silicon had the wrong sign, and no metal's line was checked."], "members": [{"member": "C_O–La_Zr(+1)", "note": "The O is on or near a site of its own, 1.5 Å from the nearest part of the defect, and has 1 C at 1.52 Å, 2 Hf at 2.16 to 2.33 Å and 2 Zr at 2.32 to 2.80 Å. The site of O that holds C is of kind 2 of 4, which has 2 Hf at 2.13 to 2.25 Å and 2 Zr at 2.13 to 2.26 Å in the perfect crystal.", "r²SCAN": 1.58, "HSE06": 1.58, "PBEsol": 1.55}, {"member": "C_O–La_Zr(-1)", "note": "The O is on or near a site of its own, 2.3 Å from the nearest part of the defect, and has 1 Hf at 2.02 Å, 1 Zr at 2.06 Å and 1 La at 2.29 Å. The site of O that holds C is of kind 2 of 4, which has 2 Hf at 2.13 to 2.25 Å and 2 Zr at 2.13 to 2.26 Å in the perfect crystal. Another O's initial-state shift in r²SCAN is the other way, +1.40 eV against this one's -0.55.", "r²SCAN": -0.53, "HSE06": -0.55, "PBEsol": -0.49}, {"member": "F_O–La_Zr(0)", "note": "The O is on or near a site of its own, 2.4 Å from the nearest part of the defect, and has 2 Hf at 2.11 to 2.23 Å, 1 Zr at 2.17 Å and 1 La at 2.39 Å. The site of O that holds F is of kind 4 of 4, which has 2 Zr at 2.04 to 2.16 Å and 1 Hf at 2.13 Å in the perfect crystal. Another O's initial-state shift in r²SCAN is the other way, +0.24 eV against this one's -0.29.", "r²SCAN": -0.31, "HSE06": -0.32, "PBEsol": -0.29}], "agreement": {"margin": 0.1, "all methods": {"on_each_member's_sign": {"agree": 3, "disagree": 0}, "on_each_pair's_order": {"agree": 3, "disagree": 0}}, "HSE06 against r²SCAN": {"on_each_member's_sign": {"agree": 3, "disagree": 0}, "on_each_pair's_order": {"agree": 3, "disagree": 0}, "mean_difference": -0.01, "mean_absolute_difference_as_percent_of_the_mean_size": 1.2, "mean_absolute_difference_in_changes_between_members_as_percent_of_their_mean_size": 0.9}, "PBEsol against r²SCAN": {"on_each_member's_sign": {"agree": 3, "disagree": 0}, "on_each_pair's_order": {"agree": 3, "disagree": 0}, "mean_difference": 0.01, "mean_absolute_difference_as_percent_of_the_mean_size": 3.7, "mean_absolute_difference_in_changes_between_members_as_percent_of_their_mean_size": 3.3}}}]}